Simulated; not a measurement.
{"series": "Competing phases: perovskite SrZrO₃ with n times 1 Hf for Zr, with its cations in a quasi-random order, stress-free", "what_changes": "the share", "about": "These values are gathered from the members' own records, and the series may have further members that aren't given here. A pair of members is compared in the methods that have both. The methods disagree on it if two put it in opposite orders, each by more than any stated margin, and it's otherwise too close to tell if one is within that margin. Signs are counted likewise. A percentage is null where the mean size is within the margin. Agreement between methods doesn't show that they're right.", "quantities": [{"quantity": "its energy over the compounds into which it could split, in meV per formula unit", "methods_and_checks": ["DFT in VASP at 0 K, in small ordered cells, from structures that the learned potential PET-MAD proposed. Each functional has its own relaxations, but for HSE06, which is on the r²SCAN+rVV10 structures. For such cells it has no check against measurements. A doped cell is one arrangement in one shape of cell, either of which can decide the sign of a change."], "members": [{"member": "n = 2 in 8 formula units, Sr₈Zr₆Hf₂O₂₄", "note": "As the cell repeats, its added Hf atoms form endless rows of sites under 4 Å apart.", "r²SCAN+rVV10": 1.3, "PBEsol": 0.5, "LDA": 0.6, "HSE06": -0.3}, {"member": "n = 4 in 8 formula units, Sr₈Zr₄Hf₄O₂₄", "note": "As the cell repeats, its added Hf atoms form an endless network of sites under 4 Å apart.", "r²SCAN+rVV10": 1.9, "PBEsol": 0.8, "LDA": 0.9, "HSE06": -0.1}, {"member": "n = 6 in 8 formula units, Sr₈Zr₂Hf₆O₂₄", "note": "As the cell repeats, its remaining Zr atoms form endless rows of sites under 4 Å apart.", "r²SCAN+rVV10": 1.3, "PBEsol": 0.5, "LDA": 0.6, "HSE06": -0.4}], "agreement": {"margin": 1.5, "all methods": {"on_each_member's_sign": {"agree": 0, "disagree": 0, "too_close_to_tell": 3}, "on_each_pair's_order": {"agree": 0, "disagree": 0, "too_close_to_tell": 3}}, "PBEsol against r²SCAN+rVV10": {"on_each_member's_sign": {"agree": 0, "disagree": 0, "too_close_to_tell": 3}, "on_each_pair's_order": {"agree": 0, "disagree": 0, "too_close_to_tell": 3}, "mean_difference": -0.9, "mean_absolute_difference_as_percent_of_the_mean_size": null, "mean_absolute_difference_in_changes_between_members_as_percent_of_their_mean_size": null}, "LDA against r²SCAN+rVV10": {"on_each_member's_sign": {"agree": 0, "disagree": 0, "too_close_to_tell": 3}, "on_each_pair's_order": {"agree": 0, "disagree": 0, "too_close_to_tell": 3}, "mean_difference": -0.8, "mean_absolute_difference_as_percent_of_the_mean_size": null, "mean_absolute_difference_in_changes_between_members_as_percent_of_their_mean_size": null}, "HSE06 against r²SCAN+rVV10": {"on_each_member's_sign": {"agree": 0, "disagree": 0, "too_close_to_tell": 3}, "on_each_pair's_order": {"agree": 0, "disagree": 0, "too_close_to_tell": 3}, "mean_difference": -1.77, "mean_absolute_difference_as_percent_of_the_mean_size": null, "mean_absolute_difference_in_changes_between_members_as_percent_of_their_mean_size": null}}}]}